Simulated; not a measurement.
{"material": "Pa-3 MgTe₂(110) on P-3m1 La₂O₃(0001)", "family": "junctions of semiconductors and insulators", "design": {"substrate": "La2O3", "film": "MgTe2", "fit": 1}, "method": "One abrupt interface between two stoichiometric slabs in vacuum, at 0 K, with the film strained to the substrate. Indices are on the axes of each space group's standard setting. Each crystal was relaxed beforehand in r²SCAN+rVV10 in VASP. The learned potential PET-MAD ranked its faces and endings, and with D3 chose the arrangement, and but for magnetic metals and some other magnets set the film's thinning and inner displacements and each slab's far face, which DFT holds as they are. r²SCAN+rVV10 in our DFT code (PAW, 480 eV, dipole correction) relaxed up to 6 Å on each side of the interface, and the same atoms of each slab alone, for up to three pairs of endings. The values are those of the pair with the highest work of separation less the cost of its two cuts, which is the potential's less what the bare slabs gain in DFT. Band edges are those of the unstrained bulk crystals in HSE06, plus any spin–orbit shift from r²SCAN in VASP, lined up by the atoms' potentials in each slab's middle, and followed to the interface along any field there.", "check_against_measurements": {"summary": "The valence offsets were compared with published measurements on 103 pairs, whatever face was measured, and the conduction offsets on 40, many of them derived from measured gaps. They were 0.91 and 0.93 eV off (root mean square). Half of the valence offsets were within 0.38 eV, but 19 missed by over 1 eV, and the worst by 3.9 eV. Sorted afterwards, those with a face that is said to be made neutral by a partly filled plane, or with a warning of a field, did no better than predicting no change, and those with a gap of over 6 eV were about 1.2 eV off. The work and the dipole are unchecked. About a fifth of the library was added after this comparison: most of its magnets, ordered alloys and semimetals, every crystal of over 24 atoms, and those with Pr, Nd or a noble gas.", "properties": {"valence offset": {"bar": "missed, with a mean error in a change of 0.92 eV, against a bar of 0.35 and 1.76 for predicting no change", "least_change_taken_as_resolved": "0.95 eV"}, "conduction offset": {"bar": "missed, with a mean error in a change of 0.70 eV, against a bar of 0.35 and 1.42 for predicting no change", "least_change_taken_as_resolved": "0.95 eV"}}}, "warnings": ["Nothing tests how far the two crystals would react in time, or whether this interface could be grown. Other faces, endings or oxygen contents can give very different values."], "caution": "Some of these results are doubtful; see the notes after them.", "substrate": {"formula": "La2O3", "space_group": "P-3m1", "lattice_lengths_A": [3.924, 3.924, 6.077], "face": "(0001)", "cells_in_the_ending": 1, "outer_planes_before_relaxing": "O, La at 0.7 Å, O at 2.1 Å", "on_the_relaxed_bare_face": "each element's outermost atom lies at a depth of 0.0 Å for O and 0.6 Å for La", "hse06_gap_eV": 5.27, "r2scan_rvv10_gap_without_spin_orbit_coupling_eV": 4.18, "spin_orbit_coupling_included": true, "bare_ionisation_energy_eV": 6.37, "bare_electron_affinity_eV": 1.09}, "film": {"formula": "MgTe2", "space_group": "Pa-3", "lattice_lengths_A": [7.043, 7.043, 7.043], "face": "(110)", "cells_in_the_ending": 1, "outer_planes_before_relaxing": "Te, Mg₂Te₂ at 1.1 Å, Te₂ at 2.4 Å (the cut goes through a plane of Te₂, and leaves it partly filled, with Te)", "on_the_relaxed_bare_face": "each element's outermost atom lies at a depth of 0.0 Å for Te and 1.6 Å for Mg", "note": "The lattice lengths are the unstrained crystal's, and the bare levels the strained film's.", "hse06_gap_eV": 1.74, "r2scan_rvv10_gap_without_spin_orbit_coupling_eV": 1.33, "spin_orbit_coupling_included": true, "bare_ionisation_energy_eV": 5.37, "bare_electron_affinity_eV": 3.62}, "fit": "2 cells of MgTe₂(110) on 10 of La₂O₃(0001), with [001] along [1-100], in 133.4 Å² and 258 atoms; the film is strained by −1.5% and −3.5% in the plane and +1.8% along its normal", "values": {"valence_offset_eV": 1.76, "conduction_offset_eV": -1.77, "work_of_separation_J_per_m2": 0.78, "shortest_distance_across_A": 1.94, "interface_dipole_eV": 0.76, "alignment": "straddling (type I), with the lower conduction edge in MgTe₂ and the higher valence edge in MgTe₂"}, "standard_errors": {}, "definitions": {"valence_offset_eV": "The film's valence edge less the substrate's.", "conduction_offset_eV": "The film's conduction edge less the substrate's.", "work_of_separation_J_per_m2": "The energy to part the interface into two relaxed slabs, with the film still strained.", "shortest_distance_across_A": "The shortest distance between an atom of the substrate and one of the film.", "interface_dipole_eV": "How far joining raises the film's levels against the substrate's, from where a common vacuum level puts them."}, "search": ["the learned potential PET-MAD, with D3's dispersion, relaxed 32 placings, and has a work of separation of 0.89 J/m² for this one", "La₂O₃ ends, before relaxing and in one cell of its face, in O, La at 0.7 Å, O at 2.1 Å", "MgTe₂ ends, before relaxing and in one cell of its face, in Te, Mg₂Te₂ at 1.1 Å, Te₂ at 2.4 Å (the cut goes through a plane of Te₂, and leaves it partly filled, with Te)"], "other_endings": [], "bonding": "shortest distance across 1.94 Å (Mg–O, the film's atom first); contacts within 1.17 times their covalent radii and 0.7 Å of both atoms' shortest: Mg–O 3.0 per nm² at 1.94–1.98 Å, Te–La 9.7 per nm² at 3.24–3.87 Å", "structure": {"cell_A": [[0.0, 6.797, 0.0], [-19.621, 0.0, 0.0], [0.0, 0.0, 53.76]], "symbols": "O La O La O O La O La O O La O La O O La O La O O La O La O O La O La O O La O La O O La O La O O La O La O O La O La O O La O La O O La O La O O La O La O O La O La O O La O La O O La O La O O La O La O O La O La O O La O La O O La O La O O La O La O O La O La O O La O La O O La O La O O La O La O O La O La O O La O La O O La O La O O La O La O O La O La O Te Mg Mg Te Te Te Te Mg Mg Te Te Te Te Mg Mg Te Te Te Te Mg Mg Te Te Te Te Mg Mg Te Te Te Te Mg Mg Te Te Te Te Mg Mg Te Te Te Te Mg Mg Te Te Te Te Mg Mg Te Te Te Te Mg Mg Te Te Te Te Mg Mg Te Te Te Te Mg Mg Te Te Te Te Mg Mg Te Te Te Te Mg Mg Te Te Te Te Mg Mg Te Te Te Te Mg Mg Te Te Te Te Mg Mg Te Te Te Te Mg Mg Te Te Te", "substrate_atoms": 150, "positions_from_the_learned_potential_A": [[-15.7, 2.26, 6.63], [-13.74, 1.13, 7.26], [-15.69, 0.01, 8.79], [-15.7, 2.26, 10.29], [-13.73, 1.13, 10.96], [-15.7, 2.27, 12.72], [-13.73, 1.13, 13.38], [-15.7, 6.8, 14.87], [-15.7, 2.27, 16.36], [-13.73, 1.13, 17.02], [-15.66, 2.18, 18.99], [-13.75, 1.0, 19.58], [-15.57, 6.3, 21.02], [-15.7, 2.5, 22.48], [-13.72, 1.28, 22.19], [-17.66, 5.66, 6.63], [-15.7, 4.53, 7.26], [-17.66, 3.4, 8.79], [-17.66, 5.66, 10.29], [-15.69, 4.53, 10.96], [-17.66, 5.66, 12.72], [-15.7, 4.53, 13.38], [-17.66, 3.4, 14.87], [-17.66, 5.66, 16.36], [-15.7, 4.53, 17.02], [-17.64, 5.69, 18.73], [-15.7, 4.54, 19.45], [-17.66, 3.82, 20.99], [-17.72, 5.72, 22.28], [-16.06, 4.48, 23.68], [-11.77, 2.26, 6.63], [-9.81, 1.13, 7.26], [-11.77, 0.01, 8.79], [-11.78, 2.26, 10.29], [-9.81, 1.13, 10.96], [-11.77, 2.27, 12.72], [-9.81, 1.13, 13.38], [-11.77, 0.0, 14.87], [-11.77, 2.27, 16.36], [-9.81, 1.13, 17.02], [-11.78, 2.19, 19.04], [-9.81, 1.05, 19.57], [-11.82, 6.3, 21.09], [-11.81, 2.53, 22.56], [-9.87, 1.36, 22.08], [-13.74, 5.66, 6.63], [-11.78, 4.53, 7.26], [-13.73, 3.4, 8.79], [-13.74, 5.66, 10.29], [-11.77, 4.53, 10.96], [-13.73, 5.66, 12.72], [-11.77, 4.53, 13.38], [-13.73, 3.4, 14.87], [-13.73, 5.66, 16.36], [-11.77, 4.53, 17.02], [-13.71, 5.66, 18.74], [-11.77, 4.55, 19.5], [-13.75, 3.84, 21.27], [-13.79, 5.78, 22.54], [-11.81, 4.6, 23.7], [-7.85, 2.26, 6.63], [-5.89, 1.13, 7.26], [-7.85, 0.01, 8.79], [-7.85, 2.26, 10.29], [-5.88, 1.13, 10.96], [-7.85, 2.27, 12.72], [-5.89, 1.13, 13.38], [-7.85, 6.8, 14.87], [-7.85, 2.27, 16.36], [-5.89, 1.13, 17.02], [-7.84, 2.25, 19.13], [-5.85, 1.04, 19.56], [-7.81, 6.44, 21.04], [-7.83, 2.57, 22.3], [-5.8, 1.41, 22.12], [-9.81, 5.66, 6.63], [-7.85, 4.53, 7.26], [-9.81, 3.4, 8.79], [-9.81, 5.66, 10.29], [-7.85, 4.53, 10.96], [-9.81, 5.66, 12.72], [-7.85, 4.53, 13.38], [-9.81, 3.4, 14.87], [-9.81, 5.66, 16.36], [-7.85, 4.53, 17.02], [-9.82, 5.7, 18.75], [-7.84, 4.63, 19.49], [-9.8, 3.94, 21.21], [-9.88, 5.83, 22.54], [-7.78, 4.45, 23.68], [-3.93, 2.26, 6.63], [-1.96, 1.13, 7.26], [-3.92, 0.01, 8.79], [-3.93, 2.26, 10.29], [-1.96, 1.13, 10.96], [-3.92, 2.27, 12.72], [-1.96, 1.13, 13.38], [-3.92, 6.8, 14.87], [-3.92, 2.27, 16.36], [-1.96, 1.13, 17.02], [-3.93, 2.23, 18.96], [-1.96, 1.06, 19.54], [-3.93, 6.46, 20.92], [-3.87, 2.67, 22.41], [-1.97, 1.4, 22.21], [-5.89, 5.66, 6.63], [-3.93, 4.53, 7.26], [-5.88, 3.4, 8.79], [-5.89, 5.66, 10.29], [-3.92, 4.53, 10.96], [-5.89, 5.66, 12.72], [-3.92, 4.53, 13.38], [-5.89, 3.4, 14.87], [-5.89, 5.66, 16.36], [-3.92, 4.53, 17.02], [-5.9, 5.7, 18.72], [-3.92, 4.59, 19.45], [-5.81, 3.97, 21.2], [-5.77, 5.89, 22.51], [-3.69, 4.78, 23.63], [-0.0, 2.26, 6.63], [-17.66, 1.13, 7.26], [-19.62, 0.01, 8.79], [-0.0, 2.26, 10.29], [-17.66, 1.13, 10.96], [-0.0, 2.27, 12.72], [-17.66, 1.13, 13.38], [0.0, 0.0, 14.87], [-0.0, 2.27, 16.36], [-17.66, 1.13, 17.02], [-0.03, 2.23, 18.9], [-17.71, 1.09, 19.5], [-0.05, 6.5, 20.84], [-19.58, 2.48, 22.55], [-17.61, 1.31, 21.91], [-1.96, 5.66, 6.63], [-0.0, 4.53, 7.26], [-1.96, 3.4, 8.79], [-1.96, 5.66, 10.29], [-19.62, 4.53, 10.96], [-1.96, 5.66, 12.72], [-0.0, 4.53, 13.38], [-1.96, 3.4, 14.87], [-1.96, 5.66, 16.36], [-0.0, 4.53, 17.02], [-1.97, 5.71, 18.7], [-0.03, 4.56, 19.43], [-2.03, 3.88, 21.06], [-1.86, 5.83, 22.43], [-19.59, 4.58, 23.28], [-7.57, 2.52, 47.13], [-12.39, 4.73, 45.48], [-7.52, 4.78, 45.55], [-11.35, 0.54, 45.97], [-3.77, 2.22, 46.07], [-7.49, 0.77, 44.98], [-9.92, 3.98, 44.41], [-5.04, 1.48, 43.5], [-10.03, 1.29, 43.44], [-6.21, 4.05, 43.21], [-3.99, 5.66, 43.27], [-10.0, 5.58, 42.14], [-12.44, 2.18, 41.97], [-7.55, 4.82, 40.82], [-12.46, 4.82, 40.82], [-6.41, 0.66, 40.82], [-8.7, 2.18, 40.82], [-12.45, 0.64, 39.68], [-5.1, 4.04, 39.42], [-10.01, 1.42, 38.28], [-5.1, 1.42, 38.28], [-11.15, 4.06, 38.28], [-8.86, 5.58, 38.29], [-5.1, 5.6, 37.14], [-7.56, 2.2, 36.89], [-12.46, 4.82, 35.75], [-7.55, 4.82, 35.75], [-11.31, 0.66, 35.75], [-3.79, 2.18, 35.75], [-7.55, 0.64, 34.61], [-10.01, 4.04, 34.35], [-5.1, 1.42, 33.21], [-10.01, 1.42, 33.21], [-6.24, 4.06, 33.21], [-3.95, 5.58, 33.21], [-10.01, 5.6, 32.07], [-12.46, 2.2, 31.81], [-7.55, 4.82, 30.68], [-12.46, 4.82, 30.68], [-6.41, 0.66, 30.68], [-8.7, 2.18, 30.68], [-12.46, 0.65, 29.55], [-5.1, 3.99, 29.33], [-10.04, 1.39, 28.18], [-5.07, 1.37, 28.21], [-11.13, 4.04, 28.13], [-8.85, 5.56, 28.17], [-5.22, 5.56, 27.06], [-7.57, 2.22, 26.95], [-12.19, 4.73, 25.6], [-7.58, 4.65, 25.6], [-11.23, 0.83, 25.46], [-3.88, 1.9, 25.62], [-7.81, 0.53, 24.84], [-17.38, 2.52, 47.13], [-2.58, 4.73, 45.48], [-17.33, 4.78, 45.55], [-1.54, 0.54, 45.97], [-13.58, 2.22, 46.07], [-17.3, 0.77, 44.98], [-0.11, 3.98, 44.41], [-14.85, 1.48, 43.5], [-0.22, 1.29, 43.44], [-16.02, 4.05, 43.21], [-13.8, 5.66, 43.27], [-0.19, 5.58, 42.14], [-2.63, 2.18, 41.97], [-17.36, 4.82, 40.82], [-2.65, 4.82, 40.82], [-16.22, 0.66, 40.82], [-18.51, 2.18, 40.82], [-2.64, 0.64, 39.68], [-14.91, 4.04, 39.42], [-0.19, 1.42, 38.28], [-14.91, 1.42, 38.28], [-1.34, 4.06, 38.28], [-18.67, 5.58, 38.29], [-14.91, 5.6, 37.14], [-17.37, 2.2, 36.89], [-2.65, 4.82, 35.75], [-17.36, 4.82, 35.75], [-1.5, 0.66, 35.75], [-13.6, 2.18, 35.75], [-17.36, 0.64, 34.61], [-0.2, 4.04, 34.35], [-14.91, 1.42, 33.21], [-0.2, 1.42, 33.21], [-16.05, 4.06, 33.21], [-13.76, 5.58, 33.21], [-0.2, 5.6, 32.07], [-2.65, 2.2, 31.81], [-17.36, 4.82, 30.68], [-2.65, 4.82, 30.68], [-16.22, 0.66, 30.68], [-18.51, 2.18, 30.68], [-2.63, 0.62, 29.55], [-14.86, 4.1, 29.31], [-0.25, 1.43, 28.16], [-14.89, 1.5, 28.22], [-1.36, 4.08, 28.01], [-18.66, 5.59, 28.11], [-14.63, 5.71, 27.05], [-17.37, 2.41, 26.99], [-3.05, 4.71, 25.51], [-16.74, 4.8, 25.49], [-1.45, 0.56, 25.57], [-13.7, 2.19, 25.61], [-17.37, 0.81, 24.82]], "relaxed_positions_A": [[-15.7, 2.26, 6.63], [-13.74, 1.13, 7.26], [-15.69, 0.01, 8.79], [-15.7, 2.26, 10.29], [-13.73, 1.13, 10.96], [-15.7, 2.27, 12.72], [-13.73, 1.13, 13.38], [-15.7, 6.8, 14.87], [-15.7, 2.27, 16.36], [-13.73, 1.13, 17.02], [-15.66, 2.19, 18.99], [-13.74, 1.01, 19.59], [-15.58, 6.34, 21.02], [-15.71, 2.43, 22.47], [-13.73, 1.24, 22.3], [-17.66, 5.66, 6.63], [-15.7, 4.53, 7.26], [-17.66, 3.4, 8.79], [-17.66, 5.66, 10.29], [-15.69, 4.53, 10.96], [-17.66, 5.66, 12.72], [-15.7, 4.53, 13.38], [-17.66, 3.4, 14.87], [-17.66, 5.66, 16.36], [-15.7, 4.53, 17.02], [-17.65, 5.7, 18.75], [-15.69, 4.54, 19.44], [-17.62, 3.78, 20.97], [-17.71, 5.69, 22.27], [-15.99, 4.49, 23.63], [-11.77, 2.26, 6.63], [-9.81, 1.13, 7.26], [-11.77, 0.01, 8.79], [-11.78, 2.26, 10.29], [-9.81, 1.13, 10.96], [-11.77, 2.27, 12.72], [-9.81, 1.13, 13.38], [-11.77, 0.0, 14.87], [-11.77, 2.27, 16.36], [-9.81, 1.13, 17.02], [-11.78, 2.19, 19.07], [-9.82, 1.05, 19.59], [-11.82, 6.34, 21.09], [-11.81, 2.49, 22.53], [-9.85, 1.33, 22.13], [-13.74, 5.66, 6.63], [-11.78, 4.53, 7.26], [-13.73, 3.4, 8.79], [-13.74, 5.66, 10.29], [-11.77, 4.53, 10.96], [-13.73, 5.66, 12.72], [-11.77, 4.53, 13.38], [-13.73, 3.4, 14.87], [-13.73, 5.66, 16.36], [-11.77, 4.53, 17.02], [-13.71, 5.67, 18.74], [-11.77, 4.56, 19.5], [-13.74, 3.8, 21.22], [-13.8, 5.72, 22.55], [-11.8, 4.57, 23.71], [-7.85, 2.26, 6.63], [-5.89, 1.13, 7.26], [-7.85, 0.01, 8.79], [-7.85, 2.26, 10.29], [-5.88, 1.13, 10.96], [-7.85, 2.27, 12.72], [-5.89, 1.13, 13.38], [-7.85, 6.8, 14.87], [-7.85, 2.27, 16.36], [-5.89, 1.13, 17.02], [-7.85, 2.24, 19.17], [-5.84, 1.04, 19.57], [-7.81, 6.42, 21.09], [-7.83, 2.52, 22.31], [-5.81, 1.37, 22.2], [-9.81, 5.66, 6.63], [-7.85, 4.53, 7.26], [-9.81, 3.4, 8.79], [-9.81, 5.66, 10.29], [-7.85, 4.53, 10.96], [-9.81, 5.66, 12.72], [-7.85, 4.53, 13.38], [-9.81, 3.4, 14.87], [-9.81, 5.66, 16.36], [-7.85, 4.53, 17.02], [-9.81, 5.7, 18.76], [-7.84, 4.62, 19.49], [-9.83, 3.91, 21.18], [-9.86, 5.79, 22.55], [-7.79, 4.42, 23.68], [-3.93, 2.26, 6.63], [-1.96, 1.13, 7.26], [-3.92, 0.01, 8.79], [-3.93, 2.26, 10.29], [-1.96, 1.13, 10.96], [-3.92, 2.27, 12.72], [-1.96, 1.13, 13.38], [-3.92, 6.8, 14.87], [-3.92, 2.27, 16.36], [-1.96, 1.13, 17.02], [-3.94, 2.23, 18.98], [-1.96, 1.07, 19.55], [-3.95, 6.48, 20.94], [-3.87, 2.61, 22.4], [-1.98, 1.35, 22.25], [-5.89, 5.66, 6.63], [-3.93, 4.53, 7.26], [-5.88, 3.4, 8.79], [-5.89, 5.66, 10.29], [-3.92, 4.53, 10.96], [-5.89, 5.66, 12.72], [-3.92, 4.53, 13.38], [-5.89, 3.4, 14.87], [-5.89, 5.66, 16.36], [-3.92, 4.53, 17.02], [-5.91, 5.71, 18.73], [-3.92, 4.59, 19.45], [-5.83, 3.93, 21.17], [-5.8, 5.84, 22.53], [-3.72, 4.75, 23.64], [-0.0, 2.26, 6.63], [-17.66, 1.13, 7.26], [-19.62, 0.01, 8.79], [-0.0, 2.26, 10.29], [-17.66, 1.13, 10.96], [0.0, 2.27, 12.72], [-17.66, 1.13, 13.38], [0.0, 0.0, 14.87], [0.0, 2.27, 16.36], [-17.66, 1.13, 17.02], [-0.02, 2.23, 18.91], [-17.69, 1.1, 19.5], [-0.06, 6.51, 20.87], [-19.58, 2.42, 22.56], [-17.63, 1.29, 21.94], [-1.96, 5.66, 6.63], [-0.0, 4.53, 7.26], [-1.96, 3.4, 8.79], [-1.96, 5.66, 10.29], [-19.62, 4.53, 10.96], [-1.96, 5.66, 12.72], [0.0, 4.53, 13.38], [-1.96, 3.4, 14.87], [-1.96, 5.66, 16.36], [0.0, 4.53, 17.02], [-1.97, 5.71, 18.72], [-0.02, 4.56, 19.43], [-2.05, 3.82, 21.04], [-1.88, 5.79, 22.42], [-19.59, 4.55, 23.25], [-7.57, 2.5, 47.23], [-12.38, 4.71, 45.58], [-7.51, 4.77, 45.65], [-11.35, 0.53, 46.07], [-3.77, 2.2, 46.17], [-7.48, 0.75, 45.08], [-9.92, 3.96, 44.51], [-5.04, 1.46, 43.6], [-10.03, 1.27, 43.55], [-6.21, 4.03, 43.31], [-3.98, 5.64, 43.37], [-10.0, 5.56, 42.24], [-12.44, 2.16, 42.08], [-7.55, 4.8, 40.92], [-12.46, 4.8, 40.92], [-6.4, 0.64, 40.92], [-8.7, 2.16, 40.92], [-12.45, 0.62, 39.78], [-5.1, 4.02, 39.52], [-10.0, 1.4, 38.39], [-5.1, 1.4, 38.38], [-11.15, 4.04, 38.39], [-8.86, 5.56, 38.39], [-5.1, 5.58, 37.25], [-7.56, 2.18, 36.99], [-12.46, 4.8, 35.85], [-7.55, 4.8, 35.85], [-11.31, 0.64, 35.85], [-3.79, 2.16, 35.85], [-7.55, 0.62, 34.71], [-10.0, 4.02, 34.45], [-5.1, 1.4, 33.31], [-10.0, 1.4, 33.31], [-6.24, 4.04, 33.31], [-3.95, 5.56, 33.32], [-10.0, 5.58, 32.17], [-12.46, 2.18, 31.92], [-7.55, 4.8, 30.78], [-12.46, 4.8, 30.78], [-6.4, 0.64, 30.78], [-8.7, 2.16, 30.78], [-12.47, 0.63, 29.65], [-5.1, 3.97, 29.4], [-10.05, 1.37, 28.25], [-5.06, 1.35, 28.28], [-11.14, 4.03, 28.19], [-8.85, 5.53, 28.26], [-5.24, 5.53, 27.12], [-7.57, 2.21, 27.0], [-12.16, 4.72, 25.61], [-7.61, 4.62, 25.6], [-11.26, 0.82, 25.52], [-3.84, 1.89, 25.68], [-7.83, 0.49, 24.91], [-17.38, 2.5, 47.23], [-2.57, 4.71, 45.58], [-17.32, 4.77, 45.65], [-1.54, 0.53, 46.07], [-13.58, 2.2, 46.17], [-17.29, 0.75, 45.08], [-0.11, 3.96, 44.51], [-14.85, 1.46, 43.6], [-0.22, 1.27, 43.55], [-16.02, 4.03, 43.31], [-13.79, 5.64, 43.37], [-0.19, 5.56, 42.24], [-2.63, 2.16, 42.08], [-17.36, 4.8, 40.92], [-2.65, 4.8, 40.92], [-16.21, 0.64, 40.92], [-18.51, 2.16, 40.92], [-2.64, 0.62, 39.78], [-14.91, 4.02, 39.52], [-0.19, 1.4, 38.39], [-14.91, 1.4, 38.38], [-1.34, 4.04, 38.39], [-18.67, 5.56, 38.39], [-14.91, 5.58, 37.25], [-17.37, 2.18, 36.99], [-2.64, 4.8, 35.85], [-17.36, 4.8, 35.85], [-1.5, 0.64, 35.85], [-13.6, 2.16, 35.85], [-17.36, 0.62, 34.71], [-0.19, 4.02, 34.45], [-14.91, 1.4, 33.31], [-0.19, 1.4, 33.31], [-16.05, 4.04, 33.31], [-13.76, 5.56, 33.32], [-0.19, 5.58, 32.17], [-2.65, 2.18, 31.92], [-17.36, 4.8, 30.78], [-2.65, 4.8, 30.78], [-16.21, 0.64, 30.78], [-18.51, 2.16, 30.78], [-2.63, 0.6, 29.65], [-14.86, 4.09, 29.4], [-0.23, 1.41, 28.22], [-14.9, 1.5, 28.28], [-1.37, 4.08, 28.11], [-18.66, 5.56, 28.24], [-14.65, 5.7, 27.14], [-17.37, 2.45, 27.02], [-3.08, 4.72, 25.5], [-16.66, 4.76, 25.44], [-1.44, 0.53, 25.6], [-13.69, 2.21, 25.7], [-17.38, 0.76, 24.89]], "largest_force_eV_per_A": 0.021}, "notes_on_the_results": {"warnings": ["MgTe₂'s bare levels, and so the dipole, are those of its partly filled plane, and may be far from a real surface's. So may the line-up, where the crystals hardly bond."]}, "run_times": ["structure search with the learned potential PET-MAD and D3 (258 atoms): 673 s on 16 vCPUs (AMD EPYC).", "r²SCAN+rVV10 potentials and edges of a bulk crystal in our DFT code, 2 runs (5 to 12 atoms): 6 s each on 16 vCPUs (AMD EPYC).", "HSE06 band edges of a bulk crystal in our DFT code, 2 runs (5 to 12 atoms): 7 to 18 s each on 16 vCPUs (AMD EPYC).", "r²SCAN+rVV10 relaxation of a slab in our DFT code (258 atoms): 1,802 s on 60 vCPUs (Intel Xeon).", "r²SCAN+rVV10 single point of a slab in our DFT code (258 atoms): 475 s on 60 vCPUs (Intel Xeon).", "r²SCAN+rVV10 relaxation of a slab in our DFT code, 2 runs (108 to 150 atoms): 110 to 274 s each on 16 vCPUs (AMD EPYC).", "r²SCAN+rVV10 single point of a slab in our DFT code, 2 runs (108 to 150 atoms): 129 to 150 s each on 16 vCPUs (AMD EPYC, Intel Xeon)."]}